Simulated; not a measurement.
{"series": "The head-to-tail 90° wall on (101), in PbTiO₃, on its own relaxed lattice, with a defect at (0.5, 0, 0.5) of the non-polar parent's cell, in a supercell of 260 sites", "what_changes": "the defect", "about": "These values are gathered from the members' own records, and the series may have further members that aren't given here. A pair of members is compared in the methods that have both. The methods disagree on it if two put it in opposite orders, each by more than any stated margin, and it's otherwise too close to tell if one is within that margin. Signs are counted likewise. A percentage is null where the mean size is within the margin. Agreement between methods doesn't show that they're right.", "quantities": [{"quantity": "the defect's binding energy to the wall, in eV", "methods_and_checks": ["Plane-wave PAW DFT at 0 K in the DFT code. The structures are r²SCAN+rVV10's, and the other methods are single points on those. No measured binding energy was found. In cells of 1.5 to 2.25 times the area, those of 54 cases in wurtzites changed on average by 7% of their mean size (one more took another form), three in PbTiO₃ by 27% and nine in HfO₂ by 23%."], "members": [{"member": "F in place of O, with a charge of +1", "note": "The potential steps by 0.14 V at the wall, and the periodic cell distorts that, which can move this charged defect's energies by about 0.07 eV.", "r²SCAN+rVV10": 0.073, "r²SCAN": 0.076, "PBEsol": 0.066, "LDA": 0.077, "HSE06": 0.086}, {"member": "N in place of O, with a charge of −1", "note": "The potential steps by 0.14 V at the wall, and the periodic cell distorts that, which can move this charged defect's energies by about 0.07 eV.", "r²SCAN+rVV10": 0.054, "r²SCAN": 0.056, "PBEsol": 0.048, "LDA": 0.054, "HSE06": 0.061}, {"member": "a proton bound to O, with a charge of +1", "note": "The potential steps by 0.14 V at the wall, and the periodic cell distorts that, which can move this charged defect's energies by about 0.07 eV.", "r²SCAN+rVV10": 0.11, "r²SCAN": 0.113, "PBEsol": 0.109, "LDA": 0.134, "HSE06": 0.129}, {"member": "a vacancy of O, with a charge of +2", "note": "The potential steps by 0.14 V at the wall, and the periodic cell distorts that, which can move this charged defect's energies by about 0.14 eV.", "r²SCAN+rVV10": 0.236, "r²SCAN": 0.252, "PBEsol": 0.226, "LDA": 0.273, "HSE06": 0.323}], "agreement": {"margin": 0.02, "all methods": {"on_each_member's_sign": {"agree": 4, "disagree": 0}, "on_each_pair's_order": {"agree": 5, "disagree": 0, "too_close_to_tell": 1}}, "r²SCAN against r²SCAN+rVV10": {"on_each_member's_sign": {"agree": 4, "disagree": 0}, "on_each_pair's_order": {"agree": 5, "disagree": 0, "too_close_to_tell": 1}, "mean_difference": 0.006, "mean_absolute_difference_as_percent_of_the_mean_size": 5.1, "mean_absolute_difference_in_changes_between_members_as_percent_of_their_mean_size": 7.2}, "PBEsol against r²SCAN+rVV10": {"on_each_member's_sign": {"agree": 4, "disagree": 0}, "on_each_pair's_order": {"agree": 5, "disagree": 0, "too_close_to_tell": 1}, "mean_difference": -0.006, "mean_absolute_difference_as_percent_of_the_mean_size": 5.1, "mean_absolute_difference_in_changes_between_members_as_percent_of_their_mean_size": 4.8}, "LDA against r²SCAN+rVV10": {"on_each_member's_sign": {"agree": 4, "disagree": 0}, "on_each_pair's_order": {"agree": 5, "disagree": 0, "too_close_to_tell": 1}, "mean_difference": 0.0163, "mean_absolute_difference_as_percent_of_the_mean_size": 13.7, "mean_absolute_difference_in_changes_between_members_as_percent_of_their_mean_size": 22.5}, "HSE06 against r²SCAN+rVV10": {"on_each_member's_sign": {"agree": 4, "disagree": 0}, "on_each_pair's_order": {"agree": 5, "disagree": 0, "too_close_to_tell": 1}, "mean_difference": 0.0315, "mean_absolute_difference_as_percent_of_the_mean_size": 26.6, "mean_absolute_difference_in_changes_between_members_as_percent_of_their_mean_size": 42.2}}}, {"quantity": "the highest climb to pass the defect, in the harder direction, less the clean wall's barrier, in eV", "methods_and_checks": ["Plane-wave PAW DFT at 0 K in the DFT code. The structures are r²SCAN+rVV10's, and the other methods are single points on those. These barriers are for a periodic cell, and none has been checked against a measurement. In AlN eight defects' effects on one changed by 100% of their mean size, on average, in a cell of twice the area."], "members": [{"member": "F in place of O, with a charge of +1", "note": "The potential steps by 0.14 V at the wall, and the periodic cell distorts that, which can move this charged defect's energies by about 0.07 eV.", "r²SCAN+rVV10": 0.147, "r²SCAN": 0.155, "PBEsol": 0.134}, {"member": "N in place of O, with a charge of −1", "note": "The potential steps by 0.14 V at the wall, and the periodic cell distorts that, which can move this charged defect's energies by about 0.07 eV.", "r²SCAN+rVV10": 0.096, "r²SCAN": 0.099, "PBEsol": 0.083}, {"member": "a proton bound to O, with a charge of +1", "note": "The potential steps by 0.14 V at the wall, and the periodic cell distorts that, which can move this charged defect's energies by about 0.07 eV.", "r²SCAN+rVV10": 0.129, "r²SCAN": 0.132, "PBEsol": 0.112}, {"member": "a vacancy of O, with a charge of +2", "note": "The potential steps by 0.14 V at the wall, and the periodic cell distorts that, which can move this charged defect's energies by about 0.14 eV.", "r²SCAN+rVV10": 0.345, "r²SCAN": 0.368, "PBEsol": 0.315}], "agreement": {"margin": 0.02, "all methods": {"on_each_member's_sign": {"agree": 4, "disagree": 0}, "on_each_pair's_order": {"agree": 5, "disagree": 0, "too_close_to_tell": 1}}, "r²SCAN against r²SCAN+rVV10": {"on_each_member's_sign": {"agree": 4, "disagree": 0}, "on_each_pair's_order": {"agree": 5, "disagree": 0, "too_close_to_tell": 1}, "mean_difference": 0.00925, "mean_absolute_difference_as_percent_of_the_mean_size": 5.2, "mean_absolute_difference_in_changes_between_members_as_percent_of_their_mean_size": 8.5}, "PBEsol against r²SCAN+rVV10": {"on_each_member's_sign": {"agree": 4, "disagree": 0}, "on_each_pair's_order": {"agree": 5, "disagree": 0, "too_close_to_tell": 1}, "mean_difference": -0.0182, "mean_absolute_difference_as_percent_of_the_mean_size": 10.2, "mean_absolute_difference_in_changes_between_members_as_percent_of_their_mean_size": 7.2}}}]}